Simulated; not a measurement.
{"series": "Reactions of Mo(CH2CHCH2)Cp(CO)2 in the gas: exchange at Mo–Cp", "what_changes": "the other molecule", "about": "These values are gathered from the members' own records, and the series may have further members that aren't given here. A pair of members is compared in the methods that have both. The methods disagree on it if two put it in opposite orders, each by more than any stated margin, and it's otherwise too close to tell if one is within that margin. Signs are counted likewise. A percentage is null where the mean size is within the margin. Agreement between methods doesn't show that they're right.", "quantities": [{"quantity": "the reaction's enthalpy at 298 K, in kJ/mol", "methods_and_checks": ["Single points in def2-TZVPD in PySCF, on ωB97X-D3(BJ) structures (or in a few cases ωB97X-V's) that the learned potential OrbMol-v2 proposed, with harmonic thermal terms. Each is one reaction of free molecules in the gas, which was listed by rule, and the pair may react faster in another way. Against measurements on small molecules, ωB97M-V missed three of our five marks. Its reaction enthalpies are off by 7 kJ/mol on average (8%) in 27 cases with no transition metal, which passed, and by 20 (24%) in 14 with one, which missed. Its 16 rates of abstraction are off threefold on average, which passed. Its 12 other rates are off twentyfold, and their changes between like cases by 106%, which missed. The worst are its only two of transition metals: Ti(NMe2)4 with NH3 is ten million times too slow, for no known reason, and Fe(CO)4 with H2, which changes spin, 20,000 times too fast. Its 20 activation energies are off by 7 kJ/mol (42%), which missed. In that order CCSD(T), which lacks that Ti case, is off by 6%, 16%, elevenfold, eightfold and 21%. Four more cases have no calculated rate. Nearly all the rates are of silanes and germanes, and none is of Mo, W, Ru, Rh or Ir, nor of an exchange between centres, a silylation, an addition to an oxo or a transfer of O."], "members": [{"member": "Mo(CH2CHCH2)Cp(CO)2 + Al(CH3)3 → Mo(CH2CHCH2)(CH3)(CO)2 + Al(CH3)2Cp (Cp is cyclopentadienyl, C5H5)", "ωB97M-V": 220.4, "PW6B95-D3(BJ)": 210.9, "PBE0-D3(BJ)": 208.2, "r²SCAN-D4": 200.6}, {"member": "Mo(CH2CHCH2)Cp(CO)2 + AlCl3 → Mo(CH2CHCH2)Cl(CO)2 + AlCpCl2 (Cp is cyclopentadienyl, C5H5)", "ωB97M-V": 171.4, "PW6B95-D3(BJ)": 158.1, "PBE0-D3(BJ)": 154.8, "r²SCAN-D4": 152.3}, {"member": "Mo(CH2CHCH2)Cp(CO)2 + AlH3 → MoH(CH2CHCH2)(CO)2 + AlH2Cp (Cp is cyclopentadienyl, C5H5)", "ωB97M-V": 204.8, "PW6B95-D3(BJ)": 197.3, "PBE0-D3(BJ)": 195.1, "r²SCAN-D4": 189.3}, {"member": "Mo(CH2CHCH2)Cp(CO)2 + CH3OH → Mo(CH2CHCH2)(CH3O)(CO)2 + CpH (Cp is cyclopentadienyl, C5H5)", "note": "Its own record has doubts.", "ωB97M-V": 155.0, "PW6B95-D3(BJ)": 152.5, "PBE0-D3(BJ)": 144.8, "r²SCAN-D4": 126.2}, {"member": "Mo(CH2CHCH2)Cp(CO)2 + HCOOH → Mo(CH2CHCH2)(HCOO)(CO)2 + CpH (Cp is cyclopentadienyl, C5H5)", "note": "Its own record has doubts.", "ωB97M-V": 109.6, "PW6B95-D3(BJ)": 114.2, "PBE0-D3(BJ)": 113.4, "r²SCAN-D4": 93.6}, {"member": "Mo(CH2CHCH2)Cp(CO)2 + HCl → Mo(CH2CHCH2)Cl(CO)2 + CpH (Cp is cyclopentadienyl, C5H5)", "ωB97M-V": 120.3, "PW6B95-D3(BJ)": 117.4, "PBE0-D3(BJ)": 109.9, "r²SCAN-D4": 101.2}, {"member": "Mo(CH2CHCH2)Cp(CO)2 + HI → Mo(CH2CHCH2)I(CO)2 + CpH (Cp is cyclopentadienyl, C5H5)", "note": "Its own record has doubts.", "ωB97M-V": 109.5, "PW6B95-D3(BJ)": 102.7, "PBE0-D3(BJ)": 94.7, "r²SCAN-D4": 91.9}, {"member": "Mo(CH2CHCH2)Cp(CO)2 + N2H4 → Mo(CH2CHCH2)(NH2NH)(CO)2 + CpH (Cp is cyclopentadienyl, C5H5)", "ωB97M-V": 140.8, "PW6B95-D3(BJ)": 142.3, "PBE0-D3(BJ)": 134.4, "r²SCAN-D4": 116.2}, {"member": "Mo(CH2CHCH2)Cp(CO)2 + SiH4 → Mo(CH2CHCH2)(SiH3)(CO)2 + CpH (Cp is cyclopentadienyl, C5H5)", "note": "Its own record has doubts.", "ωB97M-V": 235.9, "PW6B95-D3(BJ)": 233.6, "PBE0-D3(BJ)": 224.0, "r²SCAN-D4": 222.8}], "agreement": {"margin": 4.0, "all methods": {"on_each_member's_sign": {"agree": 9, "disagree": 0}, "on_each_pair's_order": {"agree": 34, "disagree": 0, "too_close_to_tell": 2}}, "PW6B95-D3(BJ) against ωB97M-V": {"on_each_member's_sign": {"agree": 9, "disagree": 0}, "on_each_pair's_order": {"agree": 34, "disagree": 0, "too_close_to_tell": 2}, "mean_difference": -4.3, "mean_absolute_difference_as_percent_of_the_mean_size": 3.5, "mean_absolute_difference_in_changes_between_members_as_percent_of_their_mean_size": 11.5}, "PBE0-D3(BJ) against ωB97M-V": {"on_each_member's_sign": {"agree": 9, "disagree": 0}, "on_each_pair's_order": {"agree": 34, "disagree": 0, "too_close_to_tell": 2}, "mean_difference": -9.82, "mean_absolute_difference_as_percent_of_the_mean_size": 6.5, "mean_absolute_difference_in_changes_between_members_as_percent_of_their_mean_size": 10.9}, "r²SCAN-D4 against ωB97M-V": {"on_each_member's_sign": {"agree": 9, "disagree": 0}, "on_each_pair's_order": {"agree": 35, "disagree": 0, "too_close_to_tell": 1}, "mean_difference": -19.3, "mean_absolute_difference_as_percent_of_the_mean_size": 11.8, "mean_absolute_difference_in_changes_between_members_as_percent_of_their_mean_size": 9.6}}}, {"quantity": "the enthalpy of the fastest path's highest saddle over the free reactants at 298 K, in kJ/mol", "methods_and_checks": ["Single points in def2-TZVPD in PySCF, on ωB97X-D3(BJ) structures (or in a few cases ωB97X-V's) that the learned potential OrbMol-v2 proposed, with harmonic thermal terms. Each is one reaction of free molecules in the gas, which was listed by rule, and the pair may react faster in another way. Against measurements on small molecules, ωB97M-V missed three of our five marks. Its reaction enthalpies are off by 7 kJ/mol on average (8%) in 27 cases with no transition metal, which passed, and by 20 (24%) in 14 with one, which missed. Its 16 rates of abstraction are off threefold on average, which passed. Its 12 other rates are off twentyfold, and their changes between like cases by 106%, which missed. The worst are its only two of transition metals: Ti(NMe2)4 with NH3 is ten million times too slow, for no known reason, and Fe(CO)4 with H2, which changes spin, 20,000 times too fast. Its 20 activation energies are off by 7 kJ/mol (42%), which missed. In that order CCSD(T), which lacks that Ti case, is off by 6%, 16%, elevenfold, eightfold and 21%. Four more cases have no calculated rate. Nearly all the rates are of silanes and germanes, and none is of Mo, W, Ru, Rh or Ir, nor of an exchange between centres, a silylation, an addition to an oxo or a transfer of O."], "members": [{"member": "Mo(CH2CHCH2)Cp(CO)2 + Al(CH3)3 → Mo(CH2CHCH2)(CH3)(CO)2 + Al(CH3)2Cp (Cp is cyclopentadienyl, C5H5)", "ωB97M-V": 147.4, "PW6B95-D3(BJ)": 132.7, "PBE0-D3(BJ)": 141.9, "r²SCAN-D4": 136.5}, {"member": "Mo(CH2CHCH2)Cp(CO)2 + AlCl3 → Mo(CH2CHCH2)Cl(CO)2 + AlCpCl2 (Cp is cyclopentadienyl, C5H5)", "ωB97M-V": 30.5, "PW6B95-D3(BJ)": 22.7, "PBE0-D3(BJ)": 24.8, "r²SCAN-D4": 24.5}, {"member": "Mo(CH2CHCH2)Cp(CO)2 + AlH3 → MoH(CH2CHCH2)(CO)2 + AlH2Cp (Cp is cyclopentadienyl, C5H5)", "ωB97M-V": 55.9, "PW6B95-D3(BJ)": 41.5, "PBE0-D3(BJ)": 44.5, "r²SCAN-D4": 41.5}, {"member": "Mo(CH2CHCH2)Cp(CO)2 + CH3OH → Mo(CH2CHCH2)(CH3O)(CO)2 + CpH (Cp is cyclopentadienyl, C5H5)", "note": "Its own record has doubts.", "ωB97M-V": 150.4, "PW6B95-D3(BJ)": 149.7, "PBE0-D3(BJ)": 138.3, "r²SCAN-D4": 113.8}, {"member": "Mo(CH2CHCH2)Cp(CO)2 + HCOOH → Mo(CH2CHCH2)(HCOO)(CO)2 + CpH (Cp is cyclopentadienyl, C5H5)", "note": "Its own record has doubts.", "ωB97M-V": 150.9, "PW6B95-D3(BJ)": 149.5, "PBE0-D3(BJ)": 142.1, "r²SCAN-D4": 117.2}, {"member": "Mo(CH2CHCH2)Cp(CO)2 + HCl → Mo(CH2CHCH2)Cl(CO)2 + CpH (Cp is cyclopentadienyl, C5H5)", "ωB97M-V": 128.2, "PW6B95-D3(BJ)": 116.7, "PBE0-D3(BJ)": 115.7, "r²SCAN-D4": 105.9}, {"member": "Mo(CH2CHCH2)Cp(CO)2 + N2H4 → Mo(CH2CHCH2)(NH2NH)(CO)2 + CpH (Cp is cyclopentadienyl, C5H5)", "ωB97M-V": 146.9, "PW6B95-D3(BJ)": 141.2, "PBE0-D3(BJ)": 128.1, "r²SCAN-D4": 107.2}, {"member": "Mo(CH2CHCH2)Cp(CO)2 + SiH4 → Mo(CH2CHCH2)(SiH3)(CO)2 + CpH (Cp is cyclopentadienyl, C5H5)", "note": "Its own record has doubts.", "ωB97M-V": 233.8, "PW6B95-D3(BJ)": 226.5, "PBE0-D3(BJ)": 217.7, "r²SCAN-D4": 220.5}], "agreement": {"margin": 4.0, "all methods": {"on_each_member's_sign": {"agree": 8, "disagree": 0}, "on_each_pair's_order": {"agree": 21, "disagree": 3, "too_close_to_tell": 4}}, "PW6B95-D3(BJ) against ωB97M-V": {"on_each_member's_sign": {"agree": 8, "disagree": 0}, "on_each_pair's_order": {"agree": 22, "disagree": 0, "too_close_to_tell": 6}, "mean_difference": -7.94, "mean_absolute_difference_as_percent_of_the_mean_size": 6.1, "mean_absolute_difference_in_changes_between_members_as_percent_of_their_mean_size": 9.2}, "PBE0-D3(BJ) against ωB97M-V": {"on_each_member's_sign": {"agree": 8, "disagree": 0}, "on_each_pair's_order": {"agree": 22, "disagree": 0, "too_close_to_tell": 6}, "mean_difference": -11.4, "mean_absolute_difference_as_percent_of_the_mean_size": 8.7, "mean_absolute_difference_in_changes_between_members_as_percent_of_their_mean_size": 8.0}, "r²SCAN-D4 against ωB97M-V": {"on_each_member's_sign": {"agree": 8, "disagree": 0}, "on_each_pair's_order": {"agree": 21, "disagree": 0, "too_close_to_tell": 7}, "mean_difference": -22.1, "mean_absolute_difference_as_percent_of_the_mean_size": 16.9, "mean_absolute_difference_in_changes_between_members_as_percent_of_their_mean_size": 22.1}}}]}